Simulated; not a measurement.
{"property": "ideal shear strength", "host": "Al3Sc", "host_structure": "L1₂", "load": "shear on (1 1 0) along [1 -1 0]", "series": ["Ideal strengths of L1₂ Al3Sc", "The ideal strength of L1₂ crystals in shear on (1 1 0) along [1 -1 0]"], "definition": "The crystal's (1 1 0) planes, whose normal is z, are sheared evenly towards [1 -1 0], which is x, with its atoms and the other five stresses relaxed. The ideal strength is the first peak of the true stress against the engineering strain, along a path that keeps the cell's periodicity and the symmetry that the load leaves. It is an upper bound for a crystal with no defects, and real ones usually fail far below it.", "method": "r²SCAN, PBEsol and RPBE each relaxed the crystal and followed its own path, in VASP 6.6.1 (a patched build), in a cell of 4 atoms with 2,662 k-points and Methfessel–Paxton smearing of 0.2 eV. All values are from plane waves to 600 eV and the PAW datasets Al and Sc_sv_GW. Stresses were corrected for the basis's Pulay stress. An optimiser of ours relaxed whatever the load's symmetry leaves free, until what was left should change the stress by about 1% or 0.02 GPa, though a point, even the peak, can be some 6% high where the crystal is about to give way. The highest point was then nudged, within that symmetry, and relaxed again more tightly. A fall of under 2% or 0.12 GPa isn't counted as a peak. The peak is the highest calculated point, so its strain can be off by half a step, and its stress can be about 2% low. The runs had no spin, and at the highest stress a start from parallel moments found no lower state. r²SCAN's path was tested near its highest stress, and further back if it was unstable there. The test took the phonons by finite displacements (Phonopy), at the 8 wavevectors of a supercell of 32 atoms with 108 k-points, and long waves in every direction from the elastic constants under that stress. It misses instabilities at other wavevectors, and any that has healed by that strain. Wavevectors are in the conventional cell's reciprocal vectors. There is no spin–orbit coupling, zero-point motion or temperature.", "known_errors": "On the cases calculated so far, the main method missed its check against published measurements, most of them taken from abstracts or at second hand: a crystal's lowest limit in shear differed from the stress at an indenter's first pop-in by 38% (1.9 GPa) at the median of 22 crystals, and was the higher in 12, and the order was right in 83% of the pairs whose measurements differ by over 30%. In a sample of cases, a finer k-mesh with less smearing moved most peaks by under 1%, but several metals' by up to 7%. Where a curve pauses, the mesh can also decide whether that pause counts as the first peak, and so change the value severalfold. Single points in a second code, our DFT code, on the same structures gave most peak stresses within 2%, and all over 1 GPa within 6%. A metal's first slope is less certain than its peak. ", "peak_stress_GPa": {"r2SCAN": 10.4, "PBEsol": 9.59, "RPBE": 8.53}, "agreement": "The methods span 1.87 GPa, or 20% of their mean size.", "strain_at_the_peak_percent": {"r2SCAN": 19.2, "PBEsol": 18.6, "RPBE": 19.2}, "how_the_path_ends": {"r2SCAN, PBEsol and RPBE": "The stress passes through a smooth peak."}, "earlier_instability": "In r²SCAN no tested phonon or long wave is clearly unstable at a strain of 17.5%, where the stress is 98% of its highest.", "peak_stress_over_modulus_under_this_load_r2SCAN": 0.124, "unstrained_crystal": {"space_group": "Pm-3m (221)", "conventional_cell_to_which_the_indices_refer": {"r2SCAN": {"a_ang": 4.083}, "PBEsol": {"a_ang": 4.073}, "RPBE": {"a_ang": 4.136}}, "modulus_under_this_load_from_the_elastic_constants_r2SCAN_GPa": 83, "the_same_from_a_parabola_through_the_path's_first_three_points_r2SCAN_GPa": 84, "structure_r2SCAN": {"cell_ang": [[2.887, 0.0, 2.887], [-2.887, 0.0, 2.887], [0.0, -4.083, 0.0]], "atoms_ang": ["Al -1.443 -2.041 1.443", "Al 1.443 -2.041 1.443", "Al 0.000 0.000 2.887", "Sc 0.000 0.000 0.000"]}}, "path_r2SCAN": {"columns": ["strain_percent", "stress_GPa", "energy_meV_per_atom", "volume_change_percent", "strain_along_z_percent", "the_Al–Sc_bond_that_stretches_most_ang"], "rows": ["0.0 | 0.0 | 0.0 | 0.0 | 0.0 | 2.887", "1.4 | 1.17 | 0.9 | 0.0 | 0.0 | 2.897", "3.5 | 2.87 | 5.4 | 0.1 | 0.0 | 2.914", "7.0 | 5.46 | 21.0 | 0.2 | 0.1 | 2.943", "10.5 | 7.62 | 45.6 | 0.6 | 0.2 | 2.974", "14.0 | 9.26 | 77.5 | 1.1 | 0.4 | 3.008", "17.5 | 10.1 | 114.4 | 1.7 | 0.8 | 3.044", "19.2 | 10.4 | 134.0 | 2.2 | 1.2 | 3.062", "21.0 | 10.1 | 153.7 | 2.5 | 1.3 | 3.081"]}, "tests_of_stability_r2SCAN": {"columns": ["strain_percent", "lowest_phonon", "stiffness_of_the_softest_long_wave_GPa"], "rows": ["17.5 | 1.78 THz at q = (0.5, 0.5, 0.5) | 4.8"]}, "path_PBEsol_strain_percent_and_stress_GPa": "0.0 0.0; 1.4 1.1; 3.5 2.7; 7.0 5.12; 10.5 7.14; 14.0 8.66; 17.5 9.48; 18.6 9.59; 21.0 9.28", "path_RPBE_strain_percent_and_stress_GPa": "0.0 0.0; 1.4 1.0; 3.5 2.46; 7.0 4.64; 10.5 6.45; 14.0 7.68; 17.5 8.33; 19.2 8.53; 21.0 8.41; 24.5 7.01", "at_the_highest_stress_r2SCAN": {"space_group": "P2/m (10)", "stresses_xx_yy_zz_yz_xz_xy_GPa_tension_positive": [0.0, 0.0, 0.0, 0.0, 10.4, 0.0], "bonds_in_the_cell_with_their_lengths_unstrained_and_here_ang": ["4 Al–Al: 2.89 to 3.06", "4 Al–Sc: 2.89 to 3.06", "2 Al–Al: 2.89 to 2.97", "2 Al–Sc: 2.89 to 2.97", "2 Al–Al: 2.89 to 2.86", "2 Al–Sc: 2.89 to 2.86", "4 Al–Sc: 2.89 to 2.79", "4 Al–Al: 2.89 to 2.79"], "structure": {"cell_ang": [[3.419, 0.0, 2.92], [-2.308, 0.0, 2.92], [0.0, -4.157, 0.0]], "atoms_ang": ["Al -1.154 -2.079 1.460", "Al 1.710 -2.079 1.460", "Al 0.556 0.000 2.920", "Sc 0.000 0.000 0.000"]}}, "run_times": ["r²SCAN relaxation of the crystal, in VASP (4 atoms): 341 s on 16 vCPUs (AMD EPYC).", "r²SCAN relaxations along the path, in VASP, 2 runs (4 atoms): 551 to 1,370 s each on 16 vCPUs (AMD EPYC).", "r²SCAN single point at the peak, and a trial of moments, in VASP (4 atoms): 543 s on 16 vCPUs (AMD EPYC).", "r²SCAN phonons and stiffness of the unstrained crystal, in VASP (32 atoms): 1,133 s on 32 vCPUs (AMD EPYC).", "r²SCAN phonons and stiffness of the strained crystal, in VASP (32 atoms): 3,505 s on 32 vCPUs (AMD EPYC).", "PBEsol relaxation of the crystal, in VASP (4 atoms): 27 s on 16 vCPUs (AMD EPYC).", "PBEsol relaxations along the path, in VASP (4 atoms): 744 s on 16 vCPUs (AMD EPYC).", "RPBE relaxation of the crystal, in VASP (4 atoms): 42 s on 16 vCPUs (Intel Xeon).", "RPBE relaxations along the path, in VASP (4 atoms): 852 s on 16 vCPUs (AMD EPYC)."]}